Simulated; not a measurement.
{"formula": "CoPt2S4", "space_group": "Imma", "property": "pair of antisites", "of": {"defect": "Co and Pt on each other's sites", "charge": 0}, "method": {"name": "r²SCAN supercell, relaxed in a fixed cell", "program": "dft", "known_error": "It wasn't checked against measurement; in our tests larger cells changed it by up to 0.52 eV, and may change it by more where the two atoms aren't neighbours or leave their sites."}, "notes": ["Two nearby atoms of unlike elements, from among Co and Pt, were exchanged in a supercell of 56 atoms that repeats every 9.8 Å, and all atoms were relaxed in the fixed cell.", "An element's sites are numbered in the order in which the structure lists them.", "The values leave out spin–orbit coupling."], "structure": {"cell": {"a": 6.791, "b": 7.005, "c": 9.779}, "sites": [["Co", "4c", 0.25, 0.25, 0.25], ["Pt", "4a", 0, 0, 0], ["Pt", "4e", 0, 0.25, 0.6293], ["S", "8h", 0, 0.0317, 0.2441], ["S", "8i", 0.2353, 0.25, 0.019]], "relaxed_in": "r²SCAN", "starting_structure": "a guess, made by putting other elements into another crystal's structure, and relaxing or resizing it with learned potentials"}, "values": {"energy_to_exchange_two_nearby_atoms_eV": -0.17}, "ground_state": {"method": "r²SCAN", "program": "dft", "energy_above_hull_meV_per_atom": 98, "magnetic_order": "none"}, "notes_on_the_results": {"notes": ["The cheapest pair is Co–Pt2 (4.08 Å), whose exchange takes −0.17 eV. Since that is below zero, the crystal is lower with some atoms exchanged than in this order.", "The mean distance to the atoms that were nearest to each site goes from 2.28 to 2.39 Å with Pt on Co's site (6 S) and from 2.32 to 2.27 Å with Co on Pt2's site (4 S).", "The exchanged atoms' moments: Co +2.0 μB, against +0.0 on its own site. Each is counted in a sphere whose size follows the atom's shortest bond, so part of a change can come from that. It has a moment of 2.38 μB.", "A learned potential (PET-OMat) gave DFT its first guesses, and found no other low minimum by pushing the atoms around this pair, leaving aside any in which it goes back. Also relaxed: Co–Pt2 (4.07 Å), 0.02 eV higher; Co–Pt1 (3.45 Å), 0.18 eV higher. Part of that comparison is only on the relaxation's coarser k-points."]}, "run_times": {"this_property": ["The learned potential PET-OMat, relaxations of a supercell with an antisite pair (56 atoms, 3 defect positions): 33 s on 16 vCPUs (AMD EPYC).", "r²SCAN relaxation in a fixed cell, 6 runs (56 atoms, 3×3×3 k-mesh): from 33 s (4 steps) to 5.9 min (spin-polarised, 5 steps) on 16 vCPUs, summing to 14 min.", "r²SCAN single point, 7 runs: from 12 s (14 atoms, 576 k-points) to 5.1 min (56 atoms, 144 k-points, spin-polarised) on 16 vCPUs, summing to 15 min.", "r²SCAN single point (14 atoms, 108 k-points): 15 s on 4 vCPUs (Intel Xeon).", "Together these used 8.1 vCPU-hours.", "Its runs, timed or not, include those on the perfect crystal."]}}